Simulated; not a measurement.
{"formula": "Y2CmN3", "space_group": "P-3m1", "property": "band gap", "method": {"name": "HSE06, without phonons or spin–orbit coupling", "program": "dft"}, "notes": ["HSE06 exaggerates a metal's splitting of the spins, and can make a half-metal of one that really has no such gap, or no moments.", "The calculation keeps the crystal's symmetry, so it could miss a gap that needs orbitals or charges to order, or atoms to pair.", "The remaining notes are on the crystal's structure and ground state.", "Nearly all the compounds of Cm from which the hull is built are copies of like elements' compounds, so a missing competing phase is likelier than usual.", "r²SCAN can choose the wrong magnetic order in a metal."], "caution": "Some of these results are doubtful; see the notes after them.", "structure": {"cell": {"a": 3.493, "c": 8.578}, "sites": [["Y", "2d", "1/3", "2/3", 0.3363], ["Cm", "1a", 0, 0, 0], ["N", "1b", 0, 0, 0.5], ["N", "2d", "1/3", "2/3", 0.828]], "relaxed_in": "r²SCAN", "starting_structure": "a guess, made by putting other elements into another crystal's structure, with its cell estimated from like compounds, by learned potentials and a fit to DFT's volumes"}, "values": {"band_gap_eV": 0.0, "gap_of_one_spin_eV": 1.61}, "ground_state": {"method": "r²SCAN", "program": "dft", "energy_above_hull_meV_per_atom": 11, "band_gap_eV": 0.0, "band_gap_with_spin_orbit_eV": 0.0, "magnetic_order": "ferromagnetic", "kind_of_order_is_decided_in_this_method": false}, "notes_on_the_results": {"notes": ["The valence and conduction bands overlap, by at least 0.03 eV.", "It is a half-metal in HSE06: the minority spin has a gap of 1.61 eV, with the Fermi level about 1.2 eV above the gap's lower edge.", "In r²SCAN it is a half-metal too.", "The remaining notes are on the crystal's structure and ground state.", "The magnetic order is undecided, since the lowest states are too close to rank with confidence.", "The ground state's bands, in r²SCAN, touch or overlap only slightly, and that functional can close a real gap."], "on_the_method": {"known_error": "In our tests HSE06 and r²SCAN disagreed on which magnets are half-metals, as on Co₂MnSi and Co₂FeSi, and we have no test of one spin's gap against measurement."}}, "run_times": {"this_property": ["HSE06 single point with band energies, 2 runs (6 atoms, 243 k-points, bands at 7 k-points, spin-polarised): 1.9 to 2.7 min each on 16 vCPUs (Intel Xeon).", "PBEsol+U single point, 3 runs (6 atoms, 36 k-points, spin-polarised): 4 to 5 s each on 4 vCPUs (Intel Xeon), summing to 14 s.", "PBEsol+U search for the lowest filling of the orbitals (6 atoms, 36 k-points, spin-polarised, light settings): 3 s on 4 vCPUs (Intel Xeon).", "Together these used 74 vCPU-minutes."]}}